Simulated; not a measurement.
{"material": "amorphous Si₄₆Y₂₈Al₂₆ oxynitride with 12% N", "family": "silicate, aluminate and oxynitride glasses", "design": {"Al": 26, "Mg": 0, "Sr": 0, "La": 0, "Y": 28, "Sc": 0, "Ta": 0, "Ti": 0, "nitrogen": 12}, "nominal_atomic_percent": {"Si": 17.48, "Y": 10.64, "Al": 9.88, "O": 54.57, "N": 7.44}, "method": "One small cell of this glass, which a learned potential quenched from the melt. r²SCAN in the DFT code relaxed the atoms without spin, in a cell whose volume the potential had set, and HSE06 was run on the result. A gap lies between a cell's highest filled and lowest empty levels at Γ, so tail and defect states count. The formation energy is from the elements' crystals and O₂ and N₂ molecules, with no correction. The quench is many orders of magnitude faster than any real melt's, and the glass has no hydrogen or pores, so a deposited film may be denser or lighter. This composition may crystallise, unmix or lose nitrogen when it is really melted.", "check_against_measurements": "None of these values has been checked against measurements.", "atoms_in_the_cell": {"Al": 8, "N": 5, "O": 44, "Si": 13, "Y": 9}, "shows_crystalline_order": false, "formation_energy_ev_per_atom": -3.003, "r2scan_gap_ev": 4.154, "hse06_gap_ev": 5.075, "relaxation": {"converged": true, "steps": 5, "energy_change_ev": -0.107, "largest_force_left_ev_per_angstrom": 0.054}, "structure_from_the_learned_potential": {"cubic_cell_side_angstrom": 10.092, "positions_angstrom": {"Al": [[1.452, 3.645, 1.066], [8.43, 3.89, 5.329], [0.868, 6.002, 8.939], [1.405, 0.203, 4.579], [0.11, 0.809, 9.867], [3.715, 3.994, 7.366], [6.519, 1.849, 3.909], [1.802, 8.418, 0.059]], "N": [[3.068, 3.419, 1.932], [7.196, 3.592, 4.023], [1.251, 9.401, 6.274], [4.718, 1.612, 3.251], [8.97, 9.464, 9.172]], "O": [[1.276, 2.296, 10.04], [8.583, 2.569, 6.41], [9.983, 3.98, 1.856], [1.697, 7.56, 8.466], [0.597, 4.754, 7.671], [5.042, 8.984, 2.74], [8.068, 8.069, 6.078], [7.269, 6.317, 4.388], [2.044, 5.631, 3.236], [0.263, 7.764, 0.765], [10.024, 4.652, 4.951], [4.644, 2.999, 6.204], [7.945, 5.17, 6.592], [6.981, 0.708, 7.882], [7.618, 7.383, 0.405], [1.615, 5.243, 0.228], [3.295, 2.986, 8.723], [3.048, 0.738, 7.905], [4.252, 5.561, 7.936], [0.416, 1.332, 7.838], [7.731, 1.248, 2.776], [7.595, 4.652, 9.801], [1.757, 0.017, 9.806], [9.344, 6.632, 8.839], [0.959, 6.757, 6.045], [6.867, 0.66, 5.19], [4.52, 9.714, 5.117], [7.433, 5.378, 2.116], [3.364, 7.593, 6.477], [2.537, 9.924, 3.347], [8.345, 8.756, 3.016], [5.783, 3.081, 1.319], [8.537, 1.869, 9.669], [4.98, 8.211, 8.437], [5.821, 6.9, 6.306], [1.981, 1.63, 5.546], [2.479, 4.492, 6.05], [9.842, 0.572, 1.54], [9.812, 0.441, 4.211], [4.965, 5.166, 3.459], [5.445, 6.258, 0.663], [3.897, 1.236, 0.494], [3.173, 7.802, 0.858], [6.563, 0.139, 0.366]], "Si": [[9.042, 7.891, 9.814], [1.831, 7.91, 6.81], [7.398, 6.6, 6.063], [8.967, 0.144, 2.806], [4.601, 7.049, 7.406], [6.987, 5.863, 0.582], [4.13, 10.084, 3.567], [6.56, 5.066, 3.52], [2.739, 1.573, 9.442], [7.636, 0.442, 9.347], [0.994, 5.137, 6.107], [1.685, 0.828, 6.968], [4.384, 2.354, 1.649]], "Y": [[3.424, 3.618, 4.228], [5.111, 0.94, 6.757], [0.091, 5.923, 2.785], [5.22, 8.57, 0.484], [8.769, 0.286, 6.469], [8.813, 3.648, 8.229], [6.586, 8.661, 4.311], [3.52, 5.747, 1.62], [7.958, 3.04, 1.481]]}}, "structure_relaxed_by_dft": {"cubic_cell_side_angstrom": 10.092, "positions_angstrom": {"Al": [[1.451, 3.629, 1.08], [8.44, 3.882, 5.335], [0.874, 6.0, 8.947], [1.392, 0.196, 4.578], [0.121, 0.798, 9.872], [3.736, 3.997, 7.396], [6.517, 1.844, 3.91], [1.823, 8.423, 0.065]], "N": [[3.049, 3.389, 1.955], [7.202, 3.588, 4.027], [1.256, 9.401, 6.281], [4.711, 1.63, 3.273], [8.98, 9.464, 9.165]], "O": [[1.267, 2.295, 10.032], [8.602, 2.573, 6.423], [9.973, 3.979, 1.845], [1.706, 7.552, 8.465], [0.602, 4.739, 7.679], [5.034, 9.033, 2.728], [8.062, 8.067, 6.076], [7.251, 6.313, 4.394], [2.042, 5.633, 3.216], [0.276, 7.762, 0.753], [10.048, 4.623, 4.958], [4.637, 2.977, 6.232], [7.962, 5.171, 6.588], [7.015, 0.711, 7.871], [7.646, 7.388, 0.409], [1.605, 5.24, 0.249], [3.307, 3.047, 8.793], [3.043, 0.817, 7.888], [4.252, 5.574, 7.96], [0.395, 1.326, 7.822], [7.718, 1.252, 2.759], [7.592, 4.661, 9.798], [1.768, 0.018, 9.789], [9.346, 6.628, 8.817], [0.948, 6.745, 6.046], [6.889, 0.644, 5.186], [4.523, 9.729, 5.117], [7.423, 5.373, 2.115], [3.363, 7.587, 6.476], [2.524, 9.939, 3.343], [8.285, 8.78, 2.984], [5.763, 3.093, 1.311], [8.55, 1.871, 9.672], [4.983, 8.236, 8.43], [5.827, 6.882, 6.337], [1.946, 1.628, 5.537], [2.498, 4.507, 6.067], [9.842, 0.557, 1.538], [9.79, 0.404, 4.211], [4.96, 5.163, 3.443], [5.458, 6.27, 0.642], [3.894, 1.238, 0.496], [3.176, 7.775, 0.854], [6.572, 0.151, 0.352]], "Si": [[9.06, 7.889, 9.798], [1.824, 7.901, 6.806], [7.4, 6.596, 6.063], [8.945, 0.15, 2.794], [4.593, 7.056, 7.416], [6.997, 5.875, 0.581], [4.113, 0.012, 3.578], [6.556, 5.058, 3.52], [2.744, 1.605, 9.444], [7.646, 0.444, 9.345], [1.005, 5.126, 6.118], [1.678, 0.838, 6.966], [4.377, 2.35, 1.661]], "Y": [[3.409, 3.604, 4.242], [5.121, 0.92, 6.767], [0.124, 5.938, 2.733], [5.231, 8.565, 0.482], [8.771, 0.234, 6.487], [8.823, 3.64, 8.237], [6.548, 8.655, 4.293], [3.537, 5.702, 1.576], [7.926, 3.047, 1.482]]}}, "run_times": ["a learned potential's quench at 7 K/ps in LAMMPS, 4 melts to a run, 4 runs (400 atoms): 3,305 to 3,688 s each on 4 vCPUs (Intel Xeon).", "a learned potential's quench of 6 small cells in LAMMPS (79 atoms): 219 s on 4 vCPUs (AMD EPYC).", "r²SCAN relaxation, 6 runs (79 atoms): 23 to 87 s each on 16 vCPUs (Intel Xeon).", "r²SCAN single point, 6 runs (79 atoms): 8 to 18 s each on 16 vCPUs (Intel Xeon).", "HSE06 single point, 6 runs (79 atoms): 17 to 30 s each on 16 vCPUs (Intel Xeon)."]}